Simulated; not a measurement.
{"property": "structure and energy of a dislocation's core", "host": "Si", "host_structure": "diamond-cubic", "dislocation": "Frank partial of interstitial type", "burgers_vector": "1/3⟨111⟩, 3.14 Å long", "line": "⟨110⟩", "fault_plane": "{111}", "form": "5/7 ring, with every atom fourfold (rings as seen along the line)", "series": "The Frank partial of interstitial type by host and by form, and the dislocations of Si.", "cell": "A periodic cell of 312 atoms, 7.7 Å long along the line, has two straight dislocations of opposite sign, joined by a ribbon of extrinsic stacking fault. Each lies 19 Å from the nearest other, and the cell was strained to cancel its mean stress, except along the line.", "method": "Plane-wave PAW DFT, at 0 K, with no vibrations or spin–orbit coupling. Every run has a cutoff of 330 eV (the middle of its fade, and below the program's default for many elements) and Gaussian smearing of 0.01 eV. r²SCAN relaxed the structures, at its own lattice. The values in HSE06 and a dielectric-dependent r²SCAN hybrid (8.5% exact exchange, which is 1/ε∞ in r²SCAN) are single points on those. Each supercell's energy follows the DFT code's search for lower electronic states, magnetic ones included. Forces are under 0.005 eV/Å on a 1×1×2 k-mesh that is shifted by a quarter step. The final energies and bands are on Γ-centred meshes, of 1×1×6 in r²SCAN, and 1×1×4 in HSE06 and the dielectric-dependent r²SCAN hybrid.", "search": "Classical potentials, fitted to other crystals of this sort or to this one, relaxed 7854 starts from elasticity, some after heating. DFT relaxed 3 of their low or well-known forms. The learned potential PET-MAD then relaxed 160 random leaps from the lowest, and DFT relaxed none of its other forms. Only neutral cells of this period were tried.", "definition": "Energies are for each Å of one dislocation, as the mean of the two. The excess is over the same atoms in the perfect crystal, and depends on this cell. The core's energy is that less the array's anisotropic elastic energy and the fault's, such that a lone dipole of width d along x has 2 E_core + 2 K ln(d/b) + γd. So it depends on the choice of b as the core's radius. The excess volume is the cell's over the crystal's for the same atoms, at the crystal's length along the line.", "known_errors": "This kind of calculation missed its check against measurements. Only 4 of 11 HSE06 level depths were within a factor of 1.5 (median error 61%), and those of partials in CdTe, ZnSe and GaN, which charge each other in these cells, were 680–850% too deep. r²SCAN matched 9 of 11 imaged forms, no better than guessing, missing AlN's edge and GaN's mixed core. Two spacings in CdTe were 1% and 11% too wide. Energies and bond lengths are unchecked. For the lowest forms of 12 partials and Lomer dislocations, a cell with 1.8 times the atoms changed the core's energy by 0.005 eV/Å (2%) on average, and the array's HSE06 gap by 0.05 eV (5%). Split and metallic cores can change several times as much. In 19 random cases, twice as many leaps from another seed found a lower form twice, by up to 0.015 eV/Å (4%), and once missed the first search's, by 0.07 eV/Å (12%). In 58 tests of r²SCAN, PBEsol and RPBE on small cells, these settings gave forces within 0.5% of those at 600 eV with the default cores.", "excess_energy_eV_per_ang": {"r²SCAN": 1.09, "HSE06": 1.091, "dielectric-dependent r²SCAN hybrid": 1.117}, "agreement": "They span 0.027 eV/Å, or 2% of their mean size.", "in_r²SCAN": {"core_energy_eV_per_ang": 0.783, "elastic_energy_eV_per_ang": 0.283, "prefactor_K_eV_per_ang": 0.439, "fault_energy_mJ_per_m2": 41, "excess_volume_ang3_per_ang": 0.3, "crystal": {"lattice_ang": {"a": 5.444}, "stiffness_GPa": {"C11": 167, "C12": 61, "C44": 81}}}, "Kohn_Sham_levels": {"about": "In eV above the perfect crystal's valence edge, as the potential at the atoms farthest from the cores places it, and at the mesh's k-points. Each lowest_empty_level includes any fall that r²SCAN finds on a mesh with 3×3 points across the line, which catches valleys away from Γ. They include the shifts from the array's strain and its fault. Where has_gap is false, bands overlap or are partly filled. bands has up to four filled and four empty ones that reach into the gap (in a magnetic cell each is one spin's), each as its lowest and highest level, its filling, and at its end nearest mid-gap its shares within 2.3 bonds of each core (where an even spread gives 0.12).", "r²SCAN": {"crystal's_gap": 0.77, "highest_filled_level": 0.16, "lowest_empty_level": 0.42, "has_gap": true}, "HSE06": {"crystal's_gap": 1.15, "highest_filled_level": 0.19, "lowest_empty_level": 0.8, "has_gap": true, "bands": [[-0.5, 0.05, 1.0, 0.09, 0.09], [-0.22, 0.12, 1.0, 0.17, 0.17], [-0.22, 0.19, 1.0, 0.12, 0.12], [0.8, 1.39, 0.0, 0.11, 0.11]]}, "dielectric-dependent r²SCAN hybrid": {"crystal's_gap": 1.14, "highest_filled_level": 0.18, "lowest_empty_level": 0.78, "has_gap": true}}, "structure_in_r²SCAN": {"about": "z is along the line, and y normal to {111}. The atoms nearest to a core are given as element, x, y and z in Å from its middle, and Löwdin charge in e (less the cell's mean). Atoms count as bonded within 1.2 times the crystal's bond.", "cell_ang": [[20.05, -20.32, 0.0], [20.21, 20.32, 0.0], [0.0, 0.0, 7.7]], "one of the two cores": {"period_ang": 3.85, "in_7.70_ang_of_line": {"rings_of_3_4_5_or_7_atoms": {"5": 4, "7": 6}, "atoms_without_their_four_usual_neighbours": {}}, "shortest_and_longest_bonds_ang": {"Si–Si": [2.26, 2.54]}, "least_and_greatest_bond_angle_deg": [86, 133], "least_and_greatest_Voronoi_volume_percent_over_the_crystal's": [-11.9, 10.2], "atoms": ["Si 0.15 -0.36 3.34 -0.01", "Si 0.15 -0.36 7.19 -0.01", "Si 0.67 0.91 5.32 -0.01", "Si 0.67 0.91 1.47 -0.01", "Si -1.90 -1.15 6.28 -0.01", "Si -1.90 -1.15 2.43 -0.01", "Si 1.82 -2.03 3.58 -0.03", "Si 1.82 -2.03 7.43 -0.03", "Si -2.94 -0.14 0.43 0.02", "Si -2.94 -0.14 4.28 0.02", "Si 2.96 0.70 5.45 0.02", "Si 2.96 0.70 1.60 0.02", "Si 0.47 3.20 1.84 0.01", "Si 0.47 3.20 5.69 0.01", "Si 3.02 -1.56 1.66 0.01", "Si 3.02 -1.56 5.51 0.01", "Si -2.82 2.38 3.97 -0.01", "Si -2.82 2.38 0.12 -0.01", "Si -0.75 3.72 3.79 0.00", "Si -0.75 3.72 7.64 0.00", "Si -1.82 -3.59 2.14 0.01", "Si -1.82 -3.59 5.99 0.01", "Si 3.94 1.49 7.40 -0.01", "Si 3.94 1.49 3.55 -0.01"]}}, "run_times": ["r²SCAN relaxations of a clean dipole's atoms and cell, in the DFT code, 3 runs (312 atoms): 464 to 601 s each on 16 vCPUs (AMD EPYC).", "r²SCAN band edges of a clean dipole, in the DFT code, 2 runs (312 atoms): 37 to 55 s each on 16 vCPUs (AMD EPYC).", "r²SCAN band edges of a clean dipole, in the DFT code (312 atoms): 21 s on one H200.", "r²SCAN single point of a clean dipole, with a search for lower electronic states, in the DFT code (312 atoms): 274 s on 16 vCPUs (AMD EPYC).", "HSE06 single point of a clean dipole, with a search for lower electronic states, in the DFT code (312 atoms): 37 s on one H200.", "dielectric-dependent r²SCAN hybrid single point of a clean dipole, with a search for lower electronic states, in the DFT code (312 atoms): 47 s on one H100.", "r²SCAN relaxations of the stacking fault alone, in the DFT code (14 atoms): 40 s on 8 vCPUs (AMD EPYC).", "a search for other forms of the cores, with the learned potential PET-MAD (312 atoms): 425 s on 16 vCPUs (AMD EPYC).", "r²SCAN single point of the perfect supercell, with a search for lower electronic states, in the DFT code (288 atoms): 178 s on 16 vCPUs (AMD EPYC).", "HSE06 single point of the perfect supercell, with a search for lower electronic states, in the DFT code (288 atoms): 26 s on one H200.", "dielectric-dependent r²SCAN hybrid single point of the perfect supercell, with a search for lower electronic states, in the DFT code (288 atoms): 37 s on one H200."]}